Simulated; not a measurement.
{"material": "amorphous Ge₃₇Se₄₄.₁Te₁₈.₉", "family": "chalcogenide glasses", "design": {"Ge": 37, "As": 0, "Sb": 0, "Si": 0, "Ga": 0, "chalcogens": {"Se": 70, "Te": 30}}, "nominal_atomic_percent": {"Ge": 37, "Se": 44.1, "Te": 18.9}, "method": "One small cell of this glass, which a learned potential quenched from the melt. r²SCAN-D3 in the DFT code relaxed the atoms without spin, in a cell whose volume the potential had set, and HSE06 was run on the result. A gap lies between a cell's highest filled and lowest empty levels at Γ. The gap without tail states leaves about four orbitals per hundred atoms out of each band. The formation energy is from the elements' crystals, with no correction. The quench is many orders of magnitude faster than any real melt's, and the glass has no hydrogen or pores, so a deposited film may be denser or lighter. This composition may crystallise or unmix when it is really melted. In tests r²SCAN-D3 lowered the potential's resting cells by 20 to 75 meV/atom, so the potential's structures are approximate.", "check_against_measurements": "None of these values has been checked against measurements.", "atoms_in_the_cell": {"Ge": 29, "Se": 35, "Te": 15}, "shows_crystalline_order": false, "formation_energy_ev_per_atom": -0.09, "r2scan_gap_ev": 0.61, "r2scan_gap_without_tail_states_ev": 1.131, "hse06_gap_ev": 0.914, "hse06_gap_without_tail_states_ev": 1.541, "relaxation": {"converged": true, "steps": 29, "energy_change_ev": -2.5, "largest_force_left_ev_per_angstrom": 0.056}, "structure_from_the_learned_potential": {"cubic_cell_side_angstrom": 13.529, "positions_angstrom": {"Ge": [[12.829, 3.425, 6.449], [6.807, 13.519, 11.348], [13.499, 0.79, 8.465], [5.278, 7.82, 6.837], [8.313, 4.469, 12.067], [12.479, 4.937, 9.136], [5.133, 12.282, 3.162], [9.647, 1.341, 12.096], [4.356, 7.114, 3.168], [12.226, 8.265, 5.096], [8.115, 10.84, 0.924], [3.522, 13.337, 7.156], [11.075, 7.112, 11.148], [2.01, 11.221, 1.324], [3.073, 0.546, 11.63], [3.31, 1.008, 0.87], [3.098, 4.289, 11.731], [10.774, 11.246, 3.444], [1.839, 0.932, 4.571], [9.017, 7.891, 3.206], [0.297, 8.996, 12.214], [6.036, 5.733, 9.612], [4.758, 5.442, 6.309], [7.418, 4.686, 4.044], [6.71, 9.182, 11.93], [0.245, 11.338, 5.63], [11.188, 4.64, 3.675], [13.152, 13.013, 11.65], [4.416, 10.538, 9.152]], "Se": [[6.203, 3.576, 5.756], [2.767, 12.337, 9.166], [1.278, 7.56, 10.61], [4.33, 12.115, 0.775], [13.19, 10.192, 3.585], [1.299, 11.231, 12.295], [4.085, 4.854, 8.509], [10.602, 3.494, 12.107], [2.617, 3.873, 0.76], [2.606, 11.968, 5.286], [9.967, 9.454, 5.039], [8.292, 6.511, 5.246], [10.258, 9.882, 1.38], [8.84, 0.575, 10.023], [4.462, 2.359, 10.917], [6.428, 9.187, 0.914], [2.637, 1.952, 6.867], [0.526, 7.962, 0.834], [6.54, 11.171, 8.234], [4.469, 10.158, 11.458], [7.567, 1.423, 13.254], [9.151, 6.815, 12.48], [3.363, 8.809, 7.897], [10.912, 4.908, 5.976], [11.262, 6.767, 2.631], [12.239, 12.457, 9.57], [6.88, 7.77, 8.633], [11.6, 9.401, 11.49], [0.825, 1.533, 11.305], [8.19, 11.352, 12.097], [10.757, 6.55, 8.87], [11.656, 2.682, 8.731], [13.311, 3.555, 3.478], [0.688, 5.136, 7.588], [7.823, 4.199, 9.63]], "Te": [[5.176, 6.046, 12.047], [2.768, 5.674, 4.661], [9.205, 3.166, 2.87], [4.431, 1.423, 3.332], [13.189, 9.584, 7.36], [6.115, 13.439, 7.137], [13.345, 5.548, 11.548], [7.772, 12.734, 2.648], [5.627, 9.021, 4.499], [12.558, 0.081, 5.779], [11.283, 13.323, 13.431], [0.906, 0.201, 1.713], [0.08, 3.788, 0.888], [5.981, 5.4, 2.013], [3.091, 8.232, 1.019]]}}, "structure_relaxed_by_dft": {"cubic_cell_side_angstrom": 13.529, "positions_angstrom": {"Ge": [[0.089, 4.046, 6.241], [6.864, 12.948, 10.955], [0.229, 0.823, 8.536], [5.547, 7.992, 6.715], [8.572, 3.992, 11.408], [12.692, 5.133, 9.116], [5.4, 12.339, 3.143], [9.656, 1.203, 11.822], [4.34, 7.213, 3.192], [12.464, 8.339, 4.718], [8.087, 10.838, 0.727], [3.534, 13.305, 7.119], [10.949, 6.625, 11.529], [2.125, 11.063, 1.305], [3.134, 0.513, 11.914], [3.31, 0.803, 1.088], [3.122, 4.394, 11.946], [10.405, 11.262, 3.735], [1.868, 1.306, 4.748], [8.821, 7.83, 3.367], [0.012, 8.833, 12.668], [6.068, 5.77, 9.564], [4.535, 5.741, 6.459], [7.252, 4.71, 4.401], [6.672, 8.902, 11.784], [0.126, 11.549, 5.664], [10.985, 4.734, 3.533], [12.96, 12.934, 11.713], [4.392, 10.495, 9.186]], "Se": [[5.784, 3.766, 6.021], [2.859, 12.35, 9.173], [1.298, 7.575, 11.072], [4.296, 12.031, 0.793], [12.968, 10.826, 3.501], [1.088, 11.009, 12.403], [3.877, 5.401, 8.714], [10.846, 3.221, 11.376], [2.475, 3.788, 0.887], [2.5, 12.285, 5.119], [10.097, 9.166, 5.152], [8.332, 6.434, 5.466], [10.137, 9.993, 1.579], [8.844, 0.38, 9.788], [4.243, 2.461, 11.093], [6.47, 9.08, 0.784], [2.839, 1.975, 7.027], [0.427, 7.815, 1.284], [6.62, 11.452, 8.715], [4.433, 9.949, 11.43], [7.787, 2.256, 12.894], [8.689, 6.132, 12.431], [3.548, 9.183, 7.456], [11.707, 5.565, 5.64], [10.776, 6.565, 2.139], [12.22, 12.577, 9.564], [6.928, 7.909, 8.724], [11.324, 8.994, 11.979], [0.809, 1.375, 11.613], [8.351, 11.046, 11.844], [10.75, 6.475, 9.138], [12.199, 2.99, 8.192], [12.783, 3.13, 3.178], [0.834, 5.962, 7.742], [7.593, 3.972, 9.227]], "Te": [[5.587, 5.888, 12.144], [2.552, 6.245, 4.819], [9.003, 2.991, 3.587], [4.598, 1.451, 3.352], [13.405, 9.488, 7.095], [6.112, 13.068, 6.772], [0.108, 5.403, 11.678], [7.638, 13.119, 1.822], [5.702, 9.179, 4.321], [12.603, 0.34, 6.046], [11.084, 13.306, 13.477], [0.827, 0.036, 1.864], [0.117, 2.768, 0.784], [5.862, 5.347, 2.227], [3.047, 8.022, 0.956]]}}, "run_times": ["a learned potential's quench at 0.5 K/ps in LAMMPS, 4 melts to a run, 4 runs (399 to 401 atoms): 4,554 to 7,206 s each on 4 vCPUs (AMD EPYC, Intel Xeon).", "a learned potential's quench of 6 small cells in LAMMPS (79 atoms): 229 s on 4 vCPUs (AMD EPYC).", "r²SCAN-D3 relaxation, 6 runs (79 to 80 atoms): 132 to 393 s each on 16 vCPUs (AMD EPYC).", "r²SCAN-D3 single point, 6 runs (79 to 80 atoms): 10 to 17 s each on 16 vCPUs (AMD EPYC, Intel Xeon).", "HSE06 single point, 6 runs (79 to 80 atoms): 30 to 57 s each on 16 vCPUs (AMD EPYC, Intel Xeon)."]}